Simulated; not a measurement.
{"formula": "SrAs2O4", "space_group": "C2/m", "property": "Bader charges", "method": {"name": "r²SCAN+rVV10, with Bader's analysis of the density", "program": "our DFT code", "known_error": "In our tests on over 100 crystals, our DFT code's and VASP's mean charges of an element differed by 0.01 e in the median, and by about 0.3 e at most, in perchlorates, where our DFT code's match a calculation with all the electrons."}, "notes": ["Sites are numbered by element in the order of the structure's list, and are given only where an element's atoms differ by 0.05 e or more.", "A Bader charge is not an oxidation state: in a salt it's usually smaller, and in an alloy it also counts how the atoms share the space.", "Our own script averages the atoms' charges, and gives any maximum of the density on a bond between two like atoms of a non-metal or metalloid to those atoms.", "The remaining notes are on the crystal's structure and ground state.", "The gap in r²SCAN+rVV10 is typically 20 to 30% too narrow, by our tests."], "caution": "The crystal's structure or ground state is in some doubt; see the notes after the results.", "values": {"mean_charges_e": {"Sr": 1.66, "As": 1.74, "O": -1.28}, "charges_of_unlike_sites_e": {"O1": -1.23, "O2": -1.34, "O3": -1.34, "O4": -1.24}, "mean_basin_volumes_Å3": {"Sr": 16.8, "As": 20.0, "O": 15.1}}, "structure": {"cell": {"a": 17.894, "b": 4.121, "c": 6.495, "beta": 94.86}, "sites": [["Sr", "4i", 0.2469, 0, 0.249], ["As", "4i", 0.093, 0, 0.7891], ["As", "4i", 0.4069, 0, 0.5669], ["O", "4i", 0.1007, 0, 0.5106], ["O", "4i", 0.1853, 0, 0.8927], ["O", "4i", 0.3139, 0, 0.6198], ["O", "4i", 0.3963, 0, 0.2854]], "relaxed_in": "r²SCAN+rVV10", "starting_structure": "a guess, made by putting other elements into another crystal's structure, and relaxing or resizing it with learned potentials"}, "ground_state": {"method": "r²SCAN+rVV10", "program": "our DFT code", "energy_above_hull_meV_per_atom": 65, "magnetic_order": "none"}, "notes_on_the_results": {"notes": ["The remaining notes are on the crystal's structure and ground state.", "Another structure of this formula, one built by analogy with a form of SrBi₂O₄, in space group C2, lies 52 meV per atom below the crystal."]}, "run_times": {"this_property": ["Our DFT code, r²SCAN+rVV10 single point with Bader charges (14 atoms, 162 k-points): 10 s on 16 vCPUs (AMD EPYC)."]}}